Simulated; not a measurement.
{"material": "Fm-3m ZrN(100) on P4/nmm AgLaOS(001)", "family": "metals on semiconductors and insulators", "design": {"substrate": "AgLaOS", "film": "ZrN", "fit": 1}, "method": "One abrupt interface between two stoichiometric slabs in vacuum, at 0 K, with the film strained to the substrate. Indices are on the axes of each space group's standard setting. Each crystal was relaxed beforehand in r²SCAN+rVV10 in VASP. The learned potential PET-MAD ranked its faces and endings, and with D3 chose the arrangement, and but for magnetic metals and some other magnets set the film's thinning and inner displacements and each slab's far face, which DFT holds as they are. r²SCAN+rVV10 in our DFT code (PAW, 480 eV, dipole correction) relaxed up to 6 Å on each side of the interface, and the same atoms of each slab alone, for up to three pairs of endings. The values are those of the pair with the highest work of separation less the cost of its two cuts, which is the potential's less what the bare slabs gain in DFT. Band edges are those of the unstrained bulk crystals in HSE06, plus any spin–orbit shift from r²SCAN in VASP, lined up by the atoms' potentials in each slab's middle, and followed to the interface along any field there.", "check_against_measurements": {"summary": "The barriers were compared with published measurements on 249 pairs, whatever face was measured and with a pair's two barriers related by its measured gap, and were 0.45 eV off for electrons and 0.53 for holes (root mean square), with the largest misses on wide gaps. Their differences between two substrates under one metal beat predicting none, though for electrons only narrowly without the gaps of over 5 eV, but those between two metals on one substrate didn't: they were 0.44 eV off against 0.38, though 70% of those measured at 0.2 eV or more had the right sign. The works were compared with those of 62 pairs, mostly from liquid drops on ceramics or glass and then raised by 28% (the median by which the solid metals' calculated surface energies exceed their liquids' measured surface tensions), and were 0.76 J/m² too high on average, most of all on nitrides, SiC and diamond, and their differences were worse than predicting none (1.04 against 0.54 J/m²). The dipole is unchecked. Where two metals' barriers were calculated to differ by 0.65 eV or more, the measured difference was typically a third of that, so a ranking of metals is the calculation's, and may not hold in real contacts. The 25 electron barriers that were calculated at 0.6 eV or less, with 1.5 eV or more for holes, were 0.5 eV too low on average. About a fifth of the library was added after this comparison: most of its magnets, ordered alloys and semimetals, every crystal of over 24 atoms, and those with Pr, Nd or a noble gas. Eleven electron barriers with those metals, seven of them Cr's, were then 0.77 eV off, or 0.43 without Cr on BN, which was 2.2 eV too low. Three more were stopped unfinished.", "properties": {"electron barrier": {"bar": "missed, with an error in a change of substrate of 0.63 eV, against a bar of 0.40 and 1.31 for predicting no change", "least_change_taken_as_resolved": "0.65 eV"}, "hole barrier": {"bar": "missed, with an error in a change of substrate of 0.80 eV, against a bar of 0.40 and 1.71 for predicting no change", "least_change_taken_as_resolved": "0.8 eV"}}, "failed": {"a barrier's change between two metals on one substrate": "an error of 0.44 eV, against a bar of 0.40 and 0.38 for predicting no change", "work of separation": "an error in a change of 1.04 J/m², against a bar of 0.45 and 0.54 for predicting no change"}}, "known_limit": "Against measurements of liquid metals on crystals with a gap, this method's works of separation did worse than predicting no change. They are those of ideal, clean faces, and can be many times the measured ones, above all on diamond, SiC and nitrides.", "warnings": ["Nothing tests how far the two crystals would react in time, or whether this interface could be grown. Other faces, endings or oxygen contents can give very different values."], "caution": "Some of these results are doubtful; see the notes after them.", "substrate": {"formula": "AgLaOS", "space_group": "P4/nmm", "lattice_lengths_A": [4.052, 4.052, 9.009], "face": "(001)", "cells_in_the_ending": 1, "outer_planes_before_relaxing": "Ag, S at 1.7 Å (the cut goes through a plane of Ag₂, and leaves it partly filled, with Ag)", "on_the_relaxed_bare_face": "each element's outermost atom lies at a depth of 0.0 Å for S, 1.1 Å for Ag, 4.1 Å for La and 5.3 Å for O", "hse06_gap_eV": 2.39, "r2scan_rvv10_gap_without_spin_orbit_coupling_eV": 1.77, "spin_orbit_coupling_included": true, "bare_ionisation_energy_eV": 6.1, "bare_electron_affinity_eV": 3.71}, "film": {"formula": "ZrN", "space_group": "Fm-3m", "lattice_lengths_A": [4.58, 4.58, 4.58], "face": "(100)", "cells_in_the_ending": 1, "outer_planes_before_relaxing": "ZrN, ZrN at 2.3 Å", "on_the_relaxed_bare_face": "each element's outermost atom lies at a depth of 0.0 Å for N and 0.2 Å for Zr", "note": "The lattice lengths are the unstrained crystal's, and the bare levels the strained film's.", "bare_work_function_eV": 2.12}, "fit": "8 cells of ZrN(100) on 5 of AgLaOS(001), with [010] along [120], in 82.1 Å² and 176 atoms; the film is strained by −1.1% and −1.1% in the plane and +0.6% along its normal", "values": {"electron_barrier_eV": 0.29, "hole_barrier_eV": 2.11, "work_of_separation_J_per_m2": 1.3, "shortest_distance_across_A": 2.23, "interface_dipole_eV": -1.88}, "standard_errors": {}, "definitions": {"electron_barrier_eV": "The substrate's conduction edge less the Fermi level.", "hole_barrier_eV": "The Fermi level less the substrate's valence edge.", "work_of_separation_J_per_m2": "The energy to part the interface into two relaxed slabs, with the film still strained.", "shortest_distance_across_A": "The shortest distance between an atom of the substrate and one of the film.", "interface_dipole_eV": "How far joining raises the film's levels against the substrate's, from where a common vacuum level puts them."}, "search": ["the learned potential PET-MAD, with D3's dispersion, relaxed 32 placings, and has a work of separation of 1.22 J/m² for this one", "AgLaOS ends, before relaxing and in one cell of its face, in Ag, S at 1.7 Å (the cut goes through a plane of Ag₂, and leaves it partly filled, with Ag)", "ZrN ends, before relaxing and in one cell of its face, in ZrN, ZrN at 2.3 Å"], "other_endings": [], "bonding": "shortest distance across 2.23 Å (N–Ag, the film's atom first); contacts within 1.17 times their covalent radii and 0.7 Å of both atoms' shortest: N–Ag 2.4 per nm² at 2.23–2.43 Å, Zr–S 3.7 per nm² at 2.62–2.67 Å, Zr–Ag 8.5 per nm² at 2.81–3.10 Å", "structure": {"cell_A": [[4.052, 8.104, 0.0], [-8.104, 4.052, 0.0], [0.0, 0.0, 44.8]], "symbols": "Ag S La O O La S Ag Ag S La O O La S Ag Ag S La O O La S Ag Ag S La O O La S Ag Ag S La O O La S Ag Ag S La O O La S Ag Ag S La O O La S Ag Ag S La O O La S Ag Ag S La O O La S Ag Ag S La O O La S Ag Zr N Zr N Zr N Zr N Zr N Zr N Zr N Zr N Zr N Zr N Zr N Zr N Zr N Zr N Zr N Zr N Zr N Zr N Zr N Zr N Zr N Zr N Zr N Zr N Zr N Zr N Zr N Zr N Zr N Zr N Zr N Zr N Zr N Zr N Zr N Zr N Zr N Zr N Zr N Zr N Zr N Zr N Zr N Zr N Zr N Zr N Zr N Zr N", "substrate_atoms": 80, "positions_from_the_learned_potential_A": [[-4.05, 4.05, 6.87], [-4.06, 6.07, 8.07], [-2.03, 4.05, 9.72], [-4.05, 4.05, 10.91], [-2.03, 6.08, 10.94], [-4.05, 6.08, 12.17], [-2.03, 4.05, 13.7], [-4.05, 4.05, 15.44], [-2.03, 6.08, 15.44], [-4.05, 6.08, 17.18], [-2.03, 4.05, 18.71], [-4.01, 4.05, 19.97], [-2.02, 6.07, 19.99], [-4.03, 6.09, 21.26], [-1.96, 4.84, 23.48], [-0.42, 7.33, 24.08], [-4.05, 8.1, 6.87], [-4.06, 10.12, 8.07], [-2.03, 8.1, 9.72], [-4.05, 8.1, 10.91], [-2.03, 10.13, 10.94], [-4.05, 10.13, 12.17], [-2.03, 8.1, 13.7], [-4.05, 8.1, 15.44], [-2.03, 10.13, 15.44], [-4.05, 10.13, 17.18], [-2.03, 8.1, 18.71], [-4.07, 8.11, 19.97], [-2.03, 10.13, 19.89], [-4.02, 10.14, 21.13], [-2.22, 8.29, 22.69], [-2.62, 10.36, 24.06], [-4.05, 12.15, 6.87], [-0.01, 2.02, 8.07], [-6.08, 4.05, 9.72], [4.05, 8.1, 10.91], [-6.08, 6.08, 10.94], [-0.0, 2.03, 12.17], [-6.08, 4.05, 13.7], [0.0, 0.0, 15.44], [-6.08, 6.08, 15.44], [-0.0, 2.03, 17.18], [-6.08, 4.05, 18.71], [0.0, 0.0, 19.93], [-6.05, 6.1, 19.96], [0.06, 2.0, 21.12], [-5.85, 4.08, 22.59], [-7.43, 5.27, 24.09], [0.0, 4.05, 6.87], [-0.01, 6.07, 8.07], [2.02, 4.05, 9.72], [-0.0, 4.05, 10.91], [2.03, 6.08, 10.94], [-0.0, 6.08, 12.17], [2.03, 4.05, 13.7], [-0.0, 4.05, 15.44], [2.03, 6.08, 15.44], [-0.0, 6.08, 17.18], [2.03, 4.05, 18.71], [0.01, 4.05, 20.01], [2.02, 6.08, 19.99], [-0.02, 6.09, 21.17], [-6.07, 7.64, 23.39], [2.72, 5.91, 23.97], [0.0, 8.1, 6.87], [-0.01, 10.12, 8.07], [2.02, 8.1, 9.72], [-0.0, 8.1, 10.91], [-2.03, 2.03, 10.94], [-4.05, 2.03, 12.17], [2.03, 8.1, 13.7], [-0.0, 8.1, 15.44], [-2.03, 2.03, 15.44], [-4.05, 2.03, 17.18], [2.03, 8.1, 18.71], [-0.01, 8.1, 19.92], [-2.02, 2.03, 20.01], [-0.06, 10.11, 21.15], [1.68, 8.07, 22.9], [-1.84, 2.39, 23.65], [2.1, 8.37, 37.72], [-0.93, 2.3, 37.93], [0.08, 9.38, 35.52], [2.1, 8.37, 35.56], [2.1, 8.37, 33.24], [1.09, 6.35, 33.24], [0.08, 9.39, 30.94], [2.1, 8.37, 30.94], [2.11, 8.37, 28.68], [0.07, 9.39, 28.61], [0.11, 9.4, 26.44], [2.1, 8.37, 26.41], [0.08, 4.32, 37.72], [1.09, 6.35, 37.93], [-1.95, 5.33, 35.52], [0.08, 4.32, 35.56], [0.08, 4.32, 33.24], [-0.94, 2.29, 33.24], [-1.95, 5.33, 30.94], [0.08, 4.32, 30.94], [0.07, 4.31, 28.65], [-1.95, 5.34, 28.54], [-1.96, 5.29, 26.12], [0.08, 4.32, 26.37], [-4.99, 9.39, 37.72], [-3.97, 11.41, 37.93], [1.09, 6.34, 35.52], [-4.99, 9.38, 35.56], [-4.99, 9.39, 33.24], [-6.0, 7.36, 33.24], [1.09, 6.35, 30.94], [-4.99, 9.39, 30.94], [-5.0, 9.36, 28.66], [1.08, 6.34, 28.63], [1.09, 6.36, 26.47], [-5.03, 9.37, 26.41], [-1.95, 10.4, 37.72], [-4.99, 4.32, 37.93], [-3.98, 11.41, 35.52], [-1.95, 10.4, 35.56], [-1.95, 10.4, 33.24], [-2.96, 8.37, 33.24], [-3.98, 11.41, 30.94], [-1.95, 10.4, 30.94], [-1.96, 10.4, 28.65], [-3.97, 11.41, 28.6], [-4.01, 11.43, 26.38], [-1.92, 10.4, 26.37], [-7.01, 5.33, 37.72], [-6.0, 7.36, 37.93], [-0.94, 2.29, 35.52], [-7.01, 5.33, 35.56], [-7.02, 5.33, 33.24], [-3.98, 11.41, 33.24], [-0.94, 2.29, 30.94], [-7.02, 5.33, 30.94], [-7.0, 5.35, 28.67], [-0.93, 2.29, 28.62], [-0.93, 2.28, 26.42], [-6.97, 5.36, 26.42], [-3.98, 6.35, 37.72], [-2.96, 8.37, 37.93], [-6.0, 7.36, 35.52], [-3.98, 6.35, 35.56], [-3.98, 6.35, 33.24], [-4.99, 4.32, 33.24], [-6.0, 7.36, 30.94], [-3.98, 6.35, 30.94], [-3.98, 6.36, 28.61], [-6.0, 7.36, 28.55], [-6.02, 7.39, 26.04], [-3.98, 6.36, 26.28], [-0.94, 7.36, 37.72], [0.08, 9.39, 37.93], [-2.96, 8.37, 35.52], [-0.94, 7.36, 35.56], [-0.94, 7.36, 33.24], [-1.95, 5.33, 33.24], [-2.96, 8.37, 30.94], [-0.94, 7.36, 30.94], [-0.96, 7.34, 28.66], [-2.97, 8.37, 28.55], [-2.98, 8.38, 26.31], [-0.96, 7.35, 26.34], [-2.96, 3.31, 37.72], [-1.95, 5.34, 37.93], [-4.99, 4.32, 35.52], [-2.96, 3.31, 35.56], [-2.96, 3.31, 33.24], [0.08, 9.39, 33.24], [-4.99, 4.32, 30.94], [-2.96, 3.31, 30.94], [-2.96, 3.33, 28.66], [-4.99, 4.33, 28.58], [-4.98, 4.31, 26.39], [-2.96, 3.3, 26.34]], "relaxed_positions_A": [[-4.05, 4.05, 6.87], [-4.06, 6.07, 8.07], [-2.03, 4.05, 9.72], [-4.05, 4.05, 10.91], [-2.03, 6.08, 10.94], [-4.05, 6.08, 12.17], [-2.03, 4.05, 13.7], [-4.05, 4.05, 15.44], [-2.03, 6.08, 15.44], [-4.05, 6.08, 17.18], [-2.03, 4.05, 18.71], [-4.05, 4.06, 20.02], [-2.04, 6.06, 19.94], [-4.01, 6.09, 21.31], [-1.66, 4.92, 23.48], [-0.58, 7.37, 24.14], [-4.05, 8.1, 6.87], [-4.06, 10.12, 8.07], [-2.03, 8.1, 9.72], [-4.05, 8.1, 10.91], [-2.03, 10.13, 10.94], [-4.05, 10.13, 12.17], [-2.03, 8.1, 13.7], [-4.05, 8.1, 15.44], [-2.03, 10.13, 15.44], [-4.05, 10.13, 17.18], [-2.03, 8.1, 18.71], [-4.09, 8.09, 19.92], [-2.04, 10.17, 19.89], [-4.07, 10.1, 21.1], [-2.18, 8.29, 22.5], [-2.58, 10.38, 23.93], [-4.05, 12.15, 6.87], [-0.01, 2.02, 8.07], [-6.08, 4.05, 9.72], [4.05, 8.1, 10.91], [-6.08, 6.08, 10.94], [0.0, 2.03, 12.17], [-6.08, 4.05, 13.7], [0.0, 0.0, 15.44], [-6.08, 6.08, 15.44], [0.0, 2.03, 17.18], [-6.08, 4.05, 18.71], [0.01, 0.02, 19.98], [-6.06, 6.07, 20.01], [0.03, 2.06, 21.13], [-4.9, 4.03, 23.47], [-7.33, 5.12, 23.99], [0.0, 4.05, 6.87], [-0.01, 6.07, 8.07], [2.02, 4.05, 9.72], [-0.0, 4.05, 10.91], [2.03, 6.08, 10.94], [0.0, 6.08, 12.17], [2.03, 4.05, 13.7], [0.0, 4.05, 15.44], [2.03, 6.08, 15.44], [0.0, 6.08, 17.18], [2.03, 4.05, 18.71], [-0.0, 4.06, 19.97], [2.01, 6.07, 19.93], [-0.04, 6.12, 21.17], [-5.99, 7.66, 23.38], [2.85, 5.98, 23.93], [0.0, 8.1, 6.87], [-0.01, 10.12, 8.07], [2.02, 8.1, 9.72], [-0.0, 8.1, 10.91], [-2.03, 2.03, 10.94], [-4.05, 2.03, 12.17], [2.03, 8.1, 13.7], [0.0, 8.1, 15.44], [-2.03, 2.03, 15.44], [-4.05, 2.03, 17.18], [2.03, 8.1, 18.71], [-0.01, 8.11, 19.86], [-2.03, 2.03, 19.99], [-0.06, 10.09, 21.2], [1.5, 8.01, 22.91], [-1.7, 2.34, 23.67], [2.15, 8.33, 37.68], [-0.89, 2.25, 37.89], [0.12, 9.34, 35.49], [2.15, 8.33, 35.52], [2.14, 8.33, 33.2], [1.13, 6.3, 33.2], [0.12, 9.34, 30.9], [2.14, 8.33, 30.9], [2.16, 8.33, 28.65], [0.12, 9.34, 28.51], [0.16, 9.36, 26.37], [2.13, 8.32, 26.41], [0.12, 4.28, 37.68], [1.13, 6.3, 37.89], [-1.91, 5.29, 35.49], [0.12, 4.27, 35.52], [0.12, 4.27, 33.2], [-0.89, 2.25, 33.2], [-1.91, 5.29, 30.9], [0.12, 4.27, 30.9], [0.12, 4.26, 28.63], [-1.91, 5.29, 28.46], [-1.9, 5.24, 26.08], [0.13, 4.27, 26.36], [-4.95, 9.34, 37.68], [-3.93, 11.37, 37.89], [1.13, 6.3, 35.49], [-4.95, 9.34, 35.52], [-4.95, 9.34, 33.2], [-5.96, 7.31, 33.2], [1.13, 6.3, 30.9], [-4.95, 9.34, 30.9], [-4.95, 9.3, 28.63], [1.12, 6.31, 28.54], [1.13, 6.3, 26.39], [-5.01, 9.31, 26.4], [-1.91, 10.35, 37.68], [-4.94, 4.28, 37.89], [-3.93, 11.36, 35.49], [-1.91, 10.35, 35.52], [-1.91, 10.35, 33.2], [-2.92, 8.33, 33.2], [-3.93, 11.37, 30.9], [-1.91, 10.35, 30.9], [-1.92, 10.38, 28.61], [-3.94, 11.37, 28.51], [-3.98, 11.39, 26.29], [-1.86, 10.35, 26.37], [-6.97, 5.29, 37.68], [-5.96, 7.32, 37.89], [-0.9, 2.25, 35.49], [-6.97, 5.29, 35.52], [-6.97, 5.29, 33.2], [-3.93, 11.37, 33.2], [-0.89, 2.25, 30.9], [-6.97, 5.29, 30.9], [-6.92, 5.31, 28.63], [-0.9, 2.24, 28.54], [-0.86, 2.24, 26.35], [-6.91, 5.3, 26.38], [-3.93, 6.3, 37.68], [-2.92, 8.33, 37.89], [-5.96, 7.31, 35.49], [-3.93, 6.3, 35.52], [-3.93, 6.3, 33.2], [-4.95, 4.27, 33.2], [-5.96, 7.31, 30.9], [-3.93, 6.3, 30.9], [-3.95, 6.3, 28.59], [-5.96, 7.31, 28.49], [-5.99, 7.35, 25.98], [-3.94, 6.31, 26.27], [-0.89, 7.31, 37.68], [0.12, 9.34, 37.89], [-2.92, 8.33, 35.49], [-0.89, 7.31, 35.52], [-0.89, 7.31, 33.2], [-1.91, 5.29, 33.2], [-2.92, 8.33, 30.9], [-0.89, 7.31, 30.9], [-0.95, 7.29, 28.63], [-2.92, 8.34, 28.45], [-2.96, 8.35, 26.24], [-0.93, 7.32, 26.34], [-2.92, 3.26, 37.68], [-1.9, 5.29, 37.89], [-4.95, 4.27, 35.49], [-2.92, 3.26, 35.52], [-2.92, 3.26, 33.2], [0.12, 9.34, 33.2], [-4.95, 4.27, 30.9], [-2.92, 3.26, 30.9], [-2.92, 3.31, 28.63], [-4.94, 4.27, 28.49], [-4.94, 4.28, 26.14], [-2.91, 3.26, 26.34]], "largest_force_eV_per_A": 0.061}, "notes_on_the_results": {"warnings": ["AgLaOS's bare levels, and so the dipole, are those of its partly filled plane, and may be far from a real surface's. So may the line-up, where the crystals hardly bond.", "The joined cell has rearranged, moving an atom of Ag in AgLaOS by 2.0 Å, and another search could end elsewhere.", "Alone, the slab of AgLaOS has rearranged, moving an atom of Ag by 3.0 Å. Its bare levels are that slab's, and the work is measured against it."]}, "run_times": ["structure search with the learned potential PET-MAD and D3 (176 atoms): 248 s on 16 vCPUs (AMD EPYC).", "r²SCAN+rVV10 potentials and edges of a bulk crystal in our DFT code (8 atoms): 13 s on 16 vCPUs (Intel Xeon).", "HSE06 band edges of a bulk crystal in our DFT code (8 atoms): 17 s on 16 vCPUs (Intel Xeon).", "r²SCAN+rVV10 relaxation of a slab in our DFT code, 3 runs (80 to 176 atoms): 76 to 1,580 s each on 16 vCPUs (AMD EPYC, Intel Xeon).", "r²SCAN+rVV10 single point of a slab in our DFT code (176 atoms): 611 s on 60 vCPUs (Intel Xeon).", "r²SCAN+rVV10 single point of a slab in our DFT code, 2 runs (80 to 96 atoms): 109 to 123 s each on 16 vCPUs (Intel Xeon)."]}